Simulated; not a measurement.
{"formula": "Rb2Ga2As2O7", "space_group": "P-3m1", "property": "band gap", "method": {"name": "HSE06, without phonons or spin–orbit coupling, but for the values that name the coupling", "program": "dft", "known_error": "In our tests on crystals other than halides to which it gave 4 to 6 eV, HSE06 missed 14 measured band gaps by 0.4 eV on average, nearly always too narrow, and 28 edges of absorption by as much, either way."}, "notes": ["HSE06's band edges were sought on its k-mesh, at points where the ground state's bands lie at or near their edges, and where its own levels pointed to a narrower gap. So a place that symmetry doesn't fix is usually taken from those bands, and is only rough.", "Coordinates of k are in the reciprocal axes of the conventional cell."], "caution": "The crystal's structure or ground state is in some doubt; see the notes after the results.", "structure": {"cell": {"a": 5.579, "c": 8.778}, "sites": [["Rb", "2d", "1/3", "2/3", 0.407], ["Ga", "2c", 0, 0, 0.2008], ["As", "2d", "1/3", "2/3", 0.8203], ["O", "1a", 0, 0, 0], ["O", "6i", 0.1761, 0.8239, 0.7135]], "relaxed_in": "r²SCAN", "starting_structure": "a guess, made by putting other elements into another crystal's structure, and relaxing or resizing it with learned potentials"}, "values": {"band_gap_eV": 5.54, "gap_type": "indirect", "valence_top_at": "near k = (0.17, 0.17, 0)", "conduction_bottom_at": "K", "least_direct_gap_eV": 5.59, "least_direct_gap_at": "K", "band_gap_with_spin_orbit_eV": 5.54}, "ground_state": {"method": "r²SCAN", "program": "dft", "energy_above_hull_meV_per_atom": 0, "band_gap_eV": 4.66, "magnetic_order": "none"}, "notes_on_the_results": {"notes": ["Spin–orbit coupling doesn't change the gap in r²SCAN on this structure, and so is taken not to change HSE06's.", "The remaining notes are on the crystal's structure and ground state.", "Learned potentials relaxed some other structures of this formula and put them higher, and DFT didn't calculate them, so one may still be lower."]}, "run_times": {"this_property": ["HSE06 single point with band energies (13 atoms, 36 k-points, bands at 4 k-points): 11 s on 16 vCPUs (AMD EPYC).", "r²SCAN+SOC single point with band energies (13 atoms, 48 k-points, with a search for the band edges over many further k-points): 9 s on 16 vCPUs (Intel Xeon).", "Together these used 5.3 vCPU-minutes.", "Of these, the runs added for a study of the band edges with spin–orbit coupling (methods run: r²SCAN+SOC) used 2.4 vCPU-minutes.", "A calculation may also rest on runs that weren't added for it."]}}